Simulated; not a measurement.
{"material": "P3₂21 SiO₂(10-10) on R-3c TeO₃(01-12)", "family": "junctions of semiconductors and insulators", "design": {"substrate": "TeO3", "film": "SiO2", "fit": 1}, "method": "One abrupt interface between two stoichiometric slabs in vacuum, at 0 K, with the film strained to the substrate. Indices are on the axes of each space group's standard setting. Each crystal was relaxed beforehand in r²SCAN+rVV10 in VASP. The learned potential PET-MAD ranked its faces and endings, and with D3 chose the arrangement, and but for magnetic metals and some other magnets set the film's thinning and inner displacements and each slab's far face, which DFT holds as they are. r²SCAN+rVV10 in our DFT code (PAW, 480 eV, dipole correction) relaxed up to 6 Å on each side of the interface, and the same atoms of each slab alone, for up to three pairs of endings. The values are those of the pair with the highest work of separation less the cost of its two cuts, which is the potential's less what the bare slabs gain in DFT. Band edges are those of the unstrained bulk crystals in HSE06, plus any spin–orbit shift from r²SCAN in VASP, lined up by the atoms' potentials in each slab's middle, and followed to the interface along any field there.", "check_against_measurements": {"summary": "The valence offsets were compared with published measurements on 103 pairs, whatever face was measured, and the conduction offsets on 40, many of them derived from measured gaps. They were 0.91 and 0.93 eV off (root mean square). Half of the valence offsets were within 0.38 eV, but 19 missed by over 1 eV, and the worst by 3.9 eV. Sorted afterwards, those with a face that is said to be made neutral by a partly filled plane, or with a warning of a field, did no better than predicting no change, and those with a gap of over 6 eV were about 1.2 eV off. The work and the dipole are unchecked. About a fifth of the library was added after this comparison: most of its magnets, ordered alloys and semimetals, every crystal of over 24 atoms, and those with Pr, Nd or a noble gas.", "properties": {"valence offset": {"bar": "missed, with a mean error in a change of 0.92 eV, against a bar of 0.35 and 1.76 for predicting no change", "least_change_taken_as_resolved": "0.95 eV"}, "conduction offset": {"bar": "missed, with a mean error in a change of 0.70 eV, against a bar of 0.35 and 1.42 for predicting no change", "least_change_taken_as_resolved": "0.95 eV"}}}, "known_limit": "Our DFT code often warns that a k-mesh, which is shifted off Γ, lacks the crystal's symmetry. For 107 bulk crystals with that warning, the HSE06 gaps were within 0.1 eV of VASP's. Its effect on the slabs is untested.", "warnings": ["Nothing tests how far the two crystals would react in time, or whether this interface could be grown. Other faces, endings or oxygen contents can give very different values."], "caution": "Some of these results are doubtful; see the notes after them.", "substrate": {"formula": "TeO3", "space_group": "R-3c", "lattice_lengths_A": [4.883, 4.883, 13.041], "face": "(01-12)", "cells_in_the_ending": 1, "outer_planes_before_relaxing": "O, O₂ at 1.3 Å, Te₂ at 1.8 Å, O₂ at 2.3 Å (the cut goes through a plane of O₂, and leaves it partly filled, with O)", "on_the_relaxed_bare_face": "each element's outermost atom lies at a depth of 0.0 Å for O and 1.7 Å for Te", "hse06_gap_eV": 3.15, "r2scan_rvv10_gap_without_spin_orbit_coupling_eV": 2.13, "spin_orbit_coupling_included": true, "bare_ionisation_energy_eV": 11.16, "bare_electron_affinity_eV": 8.01}, "film": {"formula": "SiO2", "space_group": "P3_221", "lattice_lengths_A": [4.874, 4.874, 5.383], "face": "(10-10)", "cells_in_the_ending": 1, "outer_planes_before_relaxing": "O, Si at 0.6 Å, O at 1.1 Å, O at 1.7 Å", "on_the_relaxed_bare_face": "each element's outermost atom lies at a depth of 0.0 Å for O and 1.2 Å for Si", "note": "The lattice lengths are the unstrained crystal's, and the bare levels the strained film's.", "hse06_gap_eV": 7.86, "r2scan_rvv10_gap_without_spin_orbit_coupling_eV": 6.59, "spin_orbit_coupling_included": false, "bare_ionisation_energy_eV": 12.06, "bare_electron_affinity_eV": 4.19}, "fit": "1 cell of SiO₂(10-10) on 1 of TeO₃(01-12), with [1-210] along [2-1-10], in 25.3 Å² and 93 atoms; the film is strained by +0.2% and −3.8% in the plane and +1.2% along its normal", "values": {"valence_offset_eV": 0.12, "conduction_offset_eV": 4.84, "work_of_separation_J_per_m2": 4.07, "shortest_distance_across_A": 1.62, "interface_dipole_eV": 1.02, "alignment": "between types I and II, as the two valence edges are nearly level"}, "standard_errors": {"work_of_separation_J_per_m2": 0.01, "valence_offset_eV": 0.1, "conduction_offset_eV": 0.1, "interface_dipole_eV": 0.49}, "definitions": {"valence_offset_eV": "The film's valence edge less the substrate's.", "conduction_offset_eV": "The film's conduction edge less the substrate's.", "work_of_separation_J_per_m2": "The energy to part the interface into two relaxed slabs, with the film still strained.", "shortest_distance_across_A": "The shortest distance between an atom of the substrate and one of the film.", "interface_dipole_eV": "How far joining raises the film's levels against the substrate's, from where a common vacuum level puts them.", "standard_errors": "Rough allowances for tied endings, a field in a slab, charge in r²SCAN's bands or a semimetal's gap on the k-mesh. They aren't statistical, and leave out the method's own error."}, "search": ["the learned potential PET-MAD, with D3's dispersion, relaxed 64 placings of 2 pairs of endings, and has a work of separation of 3.90 J/m² for this one", "TeO₃ ends, before relaxing and in one cell of its face, in O, O₂ at 1.3 Å, Te₂ at 1.8 Å, O₂ at 2.3 Å (the cut goes through a plane of O₂, and leaves it partly filled, with O)", "SiO₂ ends, before relaxing and in one cell of its face, in O, Si at 0.6 Å, O at 1.1 Å, O at 1.7 Å", "SiO₂ is chiral, and the search may have laid it in either hand"], "other_endings": ["in the same DFT with SiO₂ ending in O, SiO at 0.7 Å, SiO at 1.2 Å, O at 1.9 Å, which ranks 0.12 J/m² behind: valence offset −0.01 eV, conduction offset +4.71 eV, dipole +0.05 eV and work of separation 4.06 J/m², with a bare ionisation energy of 11.22 eV for SiO₂ and Si–O nearest across (its joined cell's furthest atom, of O, moved 0.60 Å; less sure, for states deep in a bare slab's gap)", "another pair of endings ties with the first, in this ranking or in the potential's alone, so its values could have come first"], "bonding": "shortest distance across 1.62 Å (Si–O, the film's atom first); contacts within 1.17 times their covalent radii and 0.7 Å of both atoms' shortest: Si–O 4.0 per nm² at 1.62 Å, O–Te 4.0 per nm² at 1.90 Å", "structure": {"cell_A": [[4.883, 0.0, 0.0], [0.0, 5.181, 0.0], [0.0, 0.0, 56.0]], "symbols": "O O O Te Te O O O O O O Te Te O O O O O O Te Te O O O O O O Te Te O O O O O O Te Te O O O O O O Te Te O O O O O Si Si O O O Si O O O Si Si O O O Si O O O Si Si O O O Si O O O Si Si O O O Si O O O Si Si O O O Si O", "substrate_atoms": 48, "positions_from_the_learned_potential_A": [[1.81, 4.13, 6.77], [4.14, 5.04, 8.04], [3.47, 2.42, 7.94], [2.45, 4.05, 8.44], [4.87, 1.45, 8.79], [0.91, 3.06, 9.17], [1.65, 0.57, 9.07], [4.09, 1.29, 10.47], [3.14, 3.9, 10.31], [1.57, 2.1, 11.65], [0.86, 4.71, 11.63], [0.0, 1.15, 12.22], [2.44, 3.75, 12.14], [3.32, 0.19, 12.7], [4.01, 2.78, 12.7], [1.76, 3.6, 13.97], [0.69, 1.01, 13.97], [4.01, 4.43, 15.25], [3.32, 1.84, 15.25], [2.44, 3.46, 15.75], [0.0, 0.87, 15.75], [0.88, 2.49, 16.24], [1.56, 5.08, 16.24], [4.2, 0.72, 17.52], [3.13, 3.31, 17.52], [1.56, 1.55, 18.8], [0.88, 4.14, 18.8], [0.0, 0.58, 19.29], [2.44, 3.17, 19.29], [3.32, 4.79, 19.79], [4.01, 2.2, 19.79], [1.76, 3.02, 21.07], [0.69, 0.43, 21.07], [4.01, 3.85, 22.34], [3.32, 1.26, 22.34], [2.44, 2.88, 22.86], [0.0, 0.29, 22.86], [0.86, 1.93, 23.39], [1.58, 4.53, 23.39], [4.16, 0.16, 24.65], [3.17, 2.73, 24.65], [1.58, 0.94, 25.94], [0.84, 3.53, 25.86], [4.87, 5.16, 26.43], [2.43, 2.58, 26.41], [3.29, 4.21, 26.95], [3.99, 1.6, 27.02], [0.56, 4.96, 28.24], [2.99, 3.43, 49.09], [1.8, 0.85, 49.23], [0.79, 1.02, 48.0], [2.87, 4.89, 48.67], [4.19, 0.49, 48.11], [0.7, 2.44, 47.23], [1.77, 4.95, 47.15], [1.44, 3.53, 46.31], [2.71, 2.73, 45.73], [0.6, 4.15, 45.07], [4.63, 1.4, 44.58], [3.15, 1.98, 44.36], [0.69, 0.22, 44.02], [2.19, 0.76, 43.81], [3.13, 3.12, 43.23], [0.14, 4.85, 42.62], [4.06, 3.68, 42.05], [0.14, 2.51, 41.48], [3.13, 4.24, 40.86], [2.19, 1.41, 40.29], [0.69, 1.96, 40.08], [3.14, 0.22, 39.75], [4.64, 0.76, 39.53], [0.69, 3.12, 38.96], [2.58, 4.85, 38.35], [1.62, 3.68, 37.78], [2.58, 2.51, 37.21], [0.69, 4.24, 36.59], [4.63, 1.41, 36.02], [3.14, 1.96, 35.8], [0.69, 0.22, 35.48], [2.19, 0.76, 35.26], [3.13, 3.12, 34.69], [0.13, 4.85, 34.08], [4.01, 3.74, 33.48], [0.02, 2.58, 32.8], [2.99, 4.4, 32.43], [2.04, 1.49, 31.48], [0.52, 2.02, 31.37], [3.0, 0.22, 31.16], [4.49, 0.77, 30.93], [0.39, 3.2, 30.27], [2.54, 4.6, 29.85], [1.33, 3.84, 29.12], [1.81, 2.55, 28.23]], "relaxed_positions_A": [[1.81, 4.13, 6.77], [4.14, 5.04, 8.04], [3.47, 2.42, 7.94], [2.45, 4.05, 8.44], [4.87, 1.45, 8.79], [0.91, 3.06, 9.17], [1.65, 0.57, 9.07], [4.09, 1.29, 10.47], [3.14, 3.9, 10.31], [1.57, 2.1, 11.65], [0.86, 4.71, 11.63], [0.0, 1.15, 12.22], [2.44, 3.75, 12.14], [3.32, 0.19, 12.7], [4.01, 2.78, 12.7], [1.76, 3.6, 13.97], [0.69, 1.01, 13.97], [4.01, 4.43, 15.25], [3.32, 1.84, 15.25], [2.44, 3.46, 15.75], [0.0, 0.87, 15.75], [0.88, 2.49, 16.24], [1.56, 5.08, 16.24], [4.2, 0.72, 17.52], [3.13, 3.31, 17.52], [1.56, 1.55, 18.8], [0.88, 4.14, 18.8], [0.0, 0.58, 19.29], [2.44, 3.17, 19.29], [3.32, 4.79, 19.79], [4.01, 2.2, 19.79], [1.76, 3.02, 21.07], [0.69, 0.43, 21.07], [4.01, 3.85, 22.34], [3.32, 1.26, 22.34], [2.44, 2.88, 22.85], [0.0, 0.29, 22.85], [0.87, 1.91, 23.36], [1.57, 4.51, 23.35], [4.18, 0.16, 24.63], [3.14, 2.72, 24.63], [1.56, 0.96, 25.94], [0.85, 3.55, 25.85], [4.87, 5.16, 26.41], [2.43, 2.58, 26.4], [3.3, 4.2, 26.9], [3.98, 1.59, 26.97], [0.56, 4.96, 28.21], [2.98, 3.44, 49.06], [1.8, 0.85, 49.2], [0.78, 1.03, 47.96], [2.87, 4.9, 48.64], [4.18, 0.49, 48.08], [0.69, 2.44, 47.2], [1.76, 4.95, 47.12], [1.43, 3.54, 46.28], [2.71, 2.73, 45.69], [0.6, 4.16, 45.04], [4.62, 1.4, 44.55], [3.14, 1.99, 44.33], [0.69, 0.23, 43.99], [2.19, 0.77, 43.77], [3.12, 3.13, 43.2], [0.13, 4.86, 42.59], [4.06, 3.69, 42.02], [0.13, 2.52, 41.45], [3.12, 4.24, 40.83], [2.19, 1.42, 40.26], [0.69, 1.96, 40.04], [3.13, 0.23, 39.72], [4.63, 0.77, 39.5], [0.68, 3.13, 38.93], [2.57, 4.86, 38.31], [1.62, 3.69, 37.74], [2.57, 2.52, 37.17], [0.68, 4.24, 36.56], [4.63, 1.42, 35.99], [3.13, 1.96, 35.77], [0.69, 0.23, 35.44], [2.19, 0.77, 35.23], [3.12, 3.13, 34.65], [0.13, 4.86, 34.04], [4.0, 3.74, 33.45], [0.02, 2.58, 32.78], [2.99, 4.4, 32.39], [2.05, 1.5, 31.45], [0.52, 2.02, 31.35], [3.0, 0.23, 31.13], [4.5, 0.78, 30.9], [0.39, 3.21, 30.25], [2.55, 4.62, 29.81], [1.33, 3.85, 29.1], [1.82, 2.56, 28.21]], "largest_force_eV_per_A": 0.03}, "notes_on_the_results": {"warnings": ["Alone, the slab of TeO₃ has states deep in its gap, as a face that isn't fully reconstructed does. Its bare levels, the dipole and the work may therefore be far from a real surface's, and so may the line-up where the crystals hardly bond.", "The slab of SiO₂ carries a field, by which its levels are put 0.46 eV higher at the interface than in its middle. The values are less sure for that."]}, "run_times": ["structure search with the learned potential PET-MAD and D3 (93 atoms): 302 s on 16 vCPUs (Intel Xeon).", "r²SCAN+rVV10 potentials and edges of a bulk crystal in our DFT code, 2 runs (8 to 9 atoms): 7 to 8 s each on 16 vCPUs (AMD EPYC, Intel Xeon).", "HSE06 band edges of a bulk crystal in our DFT code, 2 runs (8 to 9 atoms): 11 to 16 s each on 16 vCPUs (AMD EPYC).", "r²SCAN+rVV10 relaxation of a slab in our DFT code, 5 runs (45 to 93 atoms): 30 to 123 s each on 16 vCPUs (AMD EPYC).", "r²SCAN+rVV10 single point of a slab in our DFT code, 5 runs (45 to 93 atoms): 10 to 44 s each on 16 vCPUs (AMD EPYC)."]}